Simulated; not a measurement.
{"formula": "Rb2VPoSe2", "space_group": "C2/m", "property": "magnetic ground state among collinear orders", "method": {"name": "r²SCAN+rVV10", "program": "dft", "known_error": "On insulators without a U in our tests, it told rightly whether a magnet has a net moment or is an antiferromagnet in 124 of 135, missed measured ordered moments by 0.4 μB on average, and gave an order to 9 of 22 that really have none."}, "notes": ["The moments are spins alone, and a site's is that within a sphere whose radius is about 0.4 of its atom's shortest bond.", "The values with spin–orbit coupling rest on a further run, with no atom moved and the spins started along c. All the others leave it out.", "Nearly all the compounds of Po from which the hull is built are copies of like elements' compounds, so a missing competing phase is likelier than usual.", "Without a U, the gap in r²SCAN+rVV10 of a compound with moments on an open d shell can be several times too narrow."], "caution": "Some of these results are doubtful; see the notes after them.", "values": {"magnetic_order": "antiferromagnetic", "kind_of_order_is_decided_in_this_method": true, "net_moment_μB_per_formula_unit": 0.0, "site_moments_μB": {"V": [0.53, -0.53]}, "with_spin_orbit": {"sizes_of_spin_moments_μB": {"V": 0.58}}, "without_it_on_the_same_k_points": {"sizes_of_spin_moments_μB": {"V": 0.53}}, "list_of_orders": [{"order": "the ground state's order (spins opposed in all of the V–V pairs at 2.87 Å, half at 6.77 Å and half at 7.49 Å)", "energy_meV_per_magnetic_atom": -93}, {"order": "spins opposed in all of the V–V pairs at 2.87 Å, all at 6.77 Å and all at 7.49 Å", "energy_meV_per_magnetic_atom": -92}, {"order": "spins opposed in all of the V–V pairs at 2.87 Å, none at 6.77 Å and none at 7.49 Å", "energy_meV_per_magnetic_atom": -92}, {"order": "spins opposed in none of the V–V pairs at 2.87 Å, all at 6.77 Å and none at 7.49 Å (1.1 μB on V)", "energy_meV_per_magnetic_atom": -0.6}, {"order": "parallel spins (1.1 μB on V)", "energy_meV_per_magnetic_atom": 0}]}, "structure": {"cell": {"a": 13.989, "b": 7.353, "c": 10.239, "beta": 125.31}, "sites": [["Rb", "4i", 0.0762, 0, 0.3569], ["Rb", "4i", 0.2715, 0, 0.1534], ["V", "4i", 0.395, 0, 0.84], ["Po", "4i", 0.4008, 0, 0.592], ["Se", "4g", 0, 0.2437, 0], ["Se", "4i", 0.2092, 0, 0.7735]], "relaxed_in": "r²SCAN+rVV10", "starting_structure": "a guess, made by putting other elements into another crystal's structure, with its cell estimated from like compounds, by learned potentials and a fit to DFT's volumes"}, "ground_state": {"method": "r²SCAN+rVV10", "program": "dft", "energy_above_hull_meV_per_atom": 63}, "notes_on_the_results": {"notes": ["By their coarse meshes of k-points, the list's energies can be several meV off.", "The crystal's relaxation began in space group P-1 with 12 atoms in the primitive cell, and ended within 0.03 Å of the higher symmetry of space group C2/m.", "Spins are opposed in all of the V–V pairs at 2.87 Å. The spins form (1 −1 1) layers 2.0 to 2.3 Å apart, two up and two down.", "This is the lowest state found from 17 collinear starts. The list's distances and energies, per V, are from rougher runs with fewer k-points, on one structure close to the final one. With the two compared states relaxed and with the full k-points, this state lies 57 meV per V below parallel spins. The list leaves out further states, from +0.1 up. In the list, the states at −0.6 and 0 are metals.", "The ground state's band edges weren't searched for again with spin–orbit coupling, so its gap with that may be too wide."]}}